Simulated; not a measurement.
{"formula": "Mg6SnO8", "space_group": "Fm-3m", "property": "band gap", "method": {"name": "HSE06, without phonons or spin–orbit coupling, but for the values that name the coupling", "program": "dft"}, "notes": ["The change that spin–orbit coupling makes to the gap is from HSE06 made self-consistent with it."], "structure": {"cell": {"a": 8.537}, "sites": [["Mg", "24d", 0, 0.25, 0.25], ["Sn", "4a", 0, 0, 0], ["O", "8c", 0.25, 0.25, 0.25], ["O", "24e", 0.2391, 0, 0]], "relaxed_in": "r²SCAN", "starting_structure": "a guess, made by putting other elements into a known structure and scaling its cell"}, "values": {"band_gap_eV": 5.57, "gap_type": "direct", "valence_top_at": "Γ", "conduction_bottom_at": "Γ", "least_direct_gap_eV": 5.57, "band_gap_with_spin_orbit_eV": 5.57, "least_direct_gap_with_spin_orbit_eV": 5.57}, "ground_state": {"method": "r²SCAN", "program": "dft", "energy_above_hull_meV_per_atom": 64, "band_gap_eV": 4.66, "band_gap_with_spin_orbit_eV": 4.66, "magnetic_order": "none"}, "notes_on_the_results": {"notes": ["The valence bands are as high at X, to within 0.01 eV."], "on_the_method": {"known_error": "In our tests on crystals other than halides to which it gave 4 to 6 eV, HSE06 missed 14 measured band gaps by 0.4 eV on average, nearly always too narrow, and 28 edges of absorption by as much, either way."}}, "run_times": {"this_property": ["HSE06 single point with band energies, 2 runs (15 atoms, 3×3×3 k-mesh): 12 s (bands at 1 k-point) and 13 s (bands at 3 k-points) on 16 vCPUs (AMD EPYC).", "HSE06+SOC single point with band energies (15 atoms, 3×3×3 k-mesh, bands at 1 k-point): 69 s on 16 vCPUs (AMD EPYC).", "Together these used 25 vCPU-minutes."]}}